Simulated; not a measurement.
{"subject": "Diffusion of P along the coincidence interface of Ru(0001) with Ti-terminated TiN(111)", "series": ["Solutes and the host's own atoms diffusing along the coincidence interface of Ru(0001) with Ti-terminated TiN(111), in which the moving element changes", "Diffusion of P along interfaces of Ru (hcp), in which the liner or cap changes"], "method": "Plane-wave PAW r²SCAN, at a cutoff of 510 eV, with no spin–orbit coupling, zero-point energy, tunnelling or entropy. The periodic cell has 187 sites and one defect, 10.8 Å from its images. Its size is fixed, as are the atoms at its second interface, 12.9 Å away through the Ru and 9.5 Å on the other side. The perfect crystal's cell has 96 sites, and meshes that are about as dense. A learned potential proposed the defect's forms and the hops between them, some of several atoms at once, from 4.5 Å into the Ru, where heights are negative, to 1.0 Å beyond the interface. The guest wasn't tried on the sites of the TiN or inside that, where it may lie lower. An optimiser of ours then relaxed on r²SCAN's forces the forms that might be lowest, and the forms and saddles of the lowest routes, aiming at 0.03 eV/Å, on 4 k-points and with a Gaussian smearing of 0.25 eV. Those runs had no spin. It passed by those of the host's hops that the potential, corrected by the case's DFT results, put about 0.3 eV or more under their route's top. For some lesser hop it found only a path that stays under the route's top, and no saddle. Hops in which atoms pass from site to site in a ring round the cell were left out. Each relaxed hop was traced from end to end, in steps that move no atom by more than about 1 Å, so a short one may have no points but its ends and its top. No frequencies were calculated. Each energy is a single point on 25 k-points, with a search for lower electronic states, extrapolated from a smearing of 0.15 eV. There the program solves a few k-points and interpolates to the rest, and the search's trials take a coarser mesh. The other methods are such single points on r²SCAN's deciding structures, on 25 k-points, scaled to their own volume of Ru: PBEsol (480 eV, lengths × 0.9954) and RPBE (480 eV, lengths × 1.0116). Lengths, charges and moments are r²SCAN's. A route is a chain of hops that carries P on without end, at least partly along the named direction, and its migration barrier is its highest point over that defect's lowest form. A guest and its vacancy or extra atom travel together, within about half the cell's width, so routes on which they part are left out. Each activation energy counts from the lowest state in its own cell, so where the interface binds the mover it can have a higher one than the crystal and still carry more. An activation energy adds the cost of forming that defect from the lowest state of P in the same cell, with the host's atoms taken from or given to the perfect crystal.", "known_errors": "In random cases without a gap, a second search, twice as hard and on another potential, changed the easiest direction's value by 0.03 eV on average (2% of the mean value), and by over 0.1 eV in 4 of 32, and the other direction's by 0.02 eV on average (1% of the mean value), and by over 0.1 eV in 3 of 32. In tests, mostly of metals' grain boundaries, a new search in a cell of about twice the area changed the easiest direction's value by 0.15 eV on average (8% of the mean value), and by over 0.1 eV in 7 of 12, and the other direction's by 0.13 eV on average (6% of the mean value), and by over 0.1 eV in 3 of 11. One ordered boundary or interface at 0 K isn't a real one, which is more disordered and has many routes.", "lab_check": "This sort missed its lab check, of activation energies along wires' interfaces. Differences between liners or caps were off by 0.39 eV, or 128% of their measured size. Real liners and caps are often amorphous, and ours are crystals.", "clean_interface": {"method": "r²SCAN", "surface_cells_of_wire_and_partner": [16, 13], "angle_between_their_shortest_lattice_vectors_deg": 13.9, "wire_strain_percent": 0, "partner_principal_strains_percent": [0.3, 0.3], "wire_thickness_A": 12.9, "partner_thickness_A": 9.5, "wire_atoms_in_a_full_layer": 16, "wire_atoms_added_at_the_interface": 0, "wires_outer_layers": [{"atoms": 16, "spacing_from_the_partners_first_layer_A": 2.24}], "pairs_across_the_interface": {"Ru-N": {"shortest_A": 3.45}, "Ru-Ti": {"shortest_A": 2.41, "within_3.67_A": {"pairs_per_nm2": 53.3, "mean_A": 2.99}}}, "work_of_separation_J_m2": 5.19, "work_of_parting_one_layer_within_the_wire_J_m2": 4.95, "found_by": "learned potentials' searches over translations and the number of the wire's atoms, with the lowest forms relaxed in r²SCAN. The orientation and termination were chosen, and the interface was kept sharp."}, "in_the_perfect_crystal": [{"defect": "P on a site", "searched": {"PET-MAD": {"starts": 5, "forms": 1}, "r²SCAN": {"forms": 1}}, "forms": [{"form": "A", "P": {"neighbours_A": {"Ru": [2.63, 2.63, 2.63, 2.63, 2.63, 2.64, 2.71, 2.72, 2.72, 2.72, 2.73, 2.73]}, "next_atom_beyond_those_A": 3.78, "Voronoi_volume_A3": 13.5, "from_the_nearest_Ru_site_A": 0.01, "Bader_charge_e": -0.37}, "over_the_lowest_form_eV": {"r²SCAN": 0.0}}], "lowest_form_over_the_lowest_state_of_P_here_eV": {"r²SCAN": 0.0, "PBEsol": 0.0, "RPBE": 0.0}}, {"defect": "P in place of Ru, with one Ru vacancy", "searched": {"PET-MAD": {"starts": 40, "forms": 12, "paths": 40}, "r²SCAN": {"forms": 3, "paths": 2, "further_tops_looked_at": 1}}, "forms": [{"form": "A", "P": {"neighbours_A": {"Ru": [2.57, 2.57, 2.58, 2.58, 2.66, 2.69, 2.69, 2.72, 2.72, 2.81, 2.81]}, "next_atom_beyond_those_A": 3.72, "Voronoi_volume_A3": 14.6, "from_the_nearest_Ru_site_A": 0.11, "Bader_charge_e": -0.38}, "emptiest_Ru_site_before_it_was_emptied": {"neighbours_A": {"Ru": [2.64, 2.64, 2.64, 2.64, 2.64, 2.64, 2.7, 2.7, 2.7, 2.7, 2.7, 2.7]}, "next_atom_beyond_those_A": 3.78, "Voronoi_volume_A3": 13.5}, "nearest_atom_to_that_site_now_A": 2.54, "P_to_that_A": 2.54, "over_the_lowest_form_eV": {"r²SCAN": 0.0}}, {"form": "B", "P": {"neighbours_A": {"Ru": [2.31, 2.32, 2.32, 2.32]}, "next_atom_beyond_those_A": 3.02, "Voronoi_volume_A3": 16.4, "from_the_nearest_Ru_site_A": 1.31, "Bader_charge_e": -0.11}, "emptiest_Ru_site_before_it_was_emptied": {"neighbours_A": {"Ru": [2.64, 2.64, 2.64, 2.64, 2.64, 2.64, 2.7, 2.7, 2.7, 2.7, 2.7, 2.7]}, "next_atom_beyond_those_A": 3.78, "Voronoi_volume_A3": 13.5}, "nearest_atom_to_that_site_now_A": 1.33, "P_to_that_A": 1.33, "over_the_lowest_form_eV": {"r²SCAN": 0.08}}, {"form": "C", "P": {"neighbours_A": {"Ru": [2.57, 2.58, 2.59, 2.59, 2.59, 2.6, 2.69, 2.7, 2.75, 2.85, 2.86]}, "next_atom_beyond_those_A": 3.66, "Voronoi_volume_A3": 14.4, "from_the_nearest_Ru_site_A": 0.16, "Bader_charge_e": -0.39}, "emptiest_Ru_site_before_it_was_emptied": {"neighbours_A": {"Ru": [2.64, 2.64, 2.64, 2.64, 2.64, 2.64, 2.7, 2.7, 2.7, 2.7, 2.7, 2.7]}, "next_atom_beyond_those_A": 3.78, "Voronoi_volume_A3": 13.5}, "nearest_atom_to_that_site_now_A": 2.61, "P_to_that_A": 2.71, "over_the_lowest_form_eV": {"r²SCAN": 0.09}}], "lowest_form_over_the_lowest_state_of_P_here_eV": {"r²SCAN": 2.3, "PBEsol": 2.54, "RPBE": 2.17}, "main_hops": [{"hop": 1, "between_forms": ["A", "B"], "atoms_that_move_A": [["P", 1.21]], "P_at_the_top": {"neighbours_A": {"Ru": [2.34, 2.35, 2.35, 2.35]}, "next_atom_beyond_those_A": 2.86, "Voronoi_volume_A3": 16.2, "Bader_charge_e": -0.17}, "top_over_its_two_ends_eV": {"r²SCAN": [0.1, 0.02]}, "top_over_the_lowest_form_eV": {"r²SCAN": 0.1}}, {"hop": 2, "between_forms": ["A", "C"], "atoms_that_move_A": [["Ru", 2.57]], "Ru_at_the_top": {"neighbours_A": {"P": [2.25], "Ru": [2.42, 2.54, 2.72, 2.74, 2.82]}, "next_atom_beyond_those_A": 2.93, "Voronoi_volume_A3": 17.3, "Bader_charge_e": 0.05}, "top_over_its_two_ends_eV": {"r²SCAN": [1.32, 1.23]}, "top_over_the_lowest_form_eV": {"r²SCAN": 1.32}}], "lowest_route_in_any_direction": {"hops_in_a_repeat": 8, "repeat_A": 4.26, "highest_hop": 2, "migration_barrier_eV": {"r²SCAN": 1.32, "PBEsol": 1.42, "RPBE": 1.18}}}, {"defect": "P as an interstitial, or on a site beside an interstitial Ru atom", "searched": {"PET-MAD": {"starts": 87, "forms": 15, "paths": 246}, "r²SCAN": {"forms": 2, "paths": 1, "further_tops_looked_at": 11}}, "forms": [{"form": "A", "P": {"neighbours_A": {"Ru": [2.13, 2.13, 2.13, 2.13, 2.13, 2.13]}, "next_atom_beyond_those_A": 3.34, "Voronoi_volume_A3": 9.7, "from_the_nearest_Ru_site_A": 1.89, "Bader_charge_e": 0.13}, "over_the_lowest_form_eV": {"r²SCAN": 0.0}}], "lowest_form_over_the_lowest_state_of_P_here_eV": {"r²SCAN": 3.06, "PBEsol": 3.37, "RPBE": 2.77}, "main_hops": [{"hop": 1, "between_forms": ["A", "A"], "atoms_that_move_A": [["P", 2.71]], "P_at_the_top": {"neighbours_A": {"Ru": [2.04, 2.07, 2.07, 2.17]}, "next_atom_beyond_those_A": 2.85, "Voronoi_volume_A3": 11.5, "Bader_charge_e": 0.52}}], "lowest_route_in_any_direction": {"hops_in_a_repeat": 1, "repeat_A": 2.7, "highest_hop": 1}}], "at_the_interface": [{"defect": "P on a site", "searched": {"PET-MAD": {"starts": 28, "forms": 12}, "r²SCAN": {"forms": 1}}, "forms": [{"form": "A", "P": {"height_A": -1.48, "neighbours_A": {"Ru": [2.38, 2.38, 2.43, 2.58, 2.68, 2.69, 2.76, 2.78, 2.82], "Ti": [2.45]}, "next_atom_beyond_those_A": 3.53, "Voronoi_volume_A3": 13.1, "from_the_nearest_Ru_site_A": 0.3, "Bader_charge_e": -0.54}, "over_the_lowest_form_eV": {"r²SCAN": 0.0}}], "lowest_form_over_the_lowest_state_of_P_here_eV": {"r²SCAN": 0.0, "PBEsol": 0.0, "RPBE": 0.0}}, {"defect": "P in place of Ru, with one Ru vacancy", "searched": {"PET-MAD": {"starts": 292, "forms": 269, "paths": 228}, "r²SCAN": {"forms": 18, "paths": 14, "further_tops_looked_at": 2}}, "forms": [{"form": "A", "P": {"height_A": -1.42, "neighbours_A": {"Ru": [2.34, 2.48, 2.5, 2.52, 2.53, 2.7, 2.91, 3.04], "Ti": [2.49]}, "next_atom_beyond_those_A": 3.4, "Voronoi_volume_A3": 14.3, "from_the_nearest_Ru_site_A": 0.26, "Bader_charge_e": -0.6}, "emptiest_Ru_site_before_it_was_emptied": {"height_A": -1.21, "neighbours_A": {"Ti": [2.41], "Ru": [2.59, 2.59, 2.63, 2.67, 2.67, 2.68, 2.68, 2.69, 2.75]}, "next_atom_beyond_those_A": 3.48, "Voronoi_volume_A3": 14.1}, "nearest_atom_to_that_site_now_A": 2.21, "P_to_that_A": 2.56, "over_the_lowest_form_eV": {"r²SCAN": 0.0}}, {"form": "B", "P": {"height_A": -1.25, "neighbours_A": {"Ru": [2.31, 2.38, 2.41, 2.44, 2.47, 2.85], "Ti": [2.63]}, "next_atom_beyond_those_A": 2.94, "Voronoi_volume_A3": 13.3, "from_the_nearest_Ru_site_A": 0.43, "Bader_charge_e": -0.56}, "emptiest_Ru_site_before_it_was_emptied": {"height_A": -1.11, "neighbours_A": {"Ti": [2.45, 3.07, 3.12], "Ru": [2.62, 2.66, 2.67, 2.67, 2.69, 2.7, 2.72, 2.74, 2.79]}, "next_atom_beyond_those_A": 3.69, "Voronoi_volume_A3": 14.2}, "nearest_atom_to_that_site_now_A": 2.25, "P_to_that_A": 2.9, "over_the_lowest_form_eV": {"r²SCAN": 0.72}}, {"form": "C", "P": {"height_A": -1.1, "neighbours_A": {"Ru": [2.52, 2.54, 2.56, 2.61, 2.62, 2.8, 2.88, 3.02], "Ti": [2.64, 2.75, 2.91]}, "next_atom_beyond_those_A": 3.61, "Voronoi_volume_A3": 14.8, "from_the_nearest_Ru_site_A": 0.24, "Bader_charge_e": -0.8}, "emptiest_Ru_site_before_it_was_emptied": {"height_A": -1.08, "neighbours_A": {"Ru": [2.64, 2.65, 2.68, 2.68, 2.7, 2.7, 2.72, 2.74, 2.8], "Ti": [2.68, 2.7, 3.03]}, "next_atom_beyond_those_A": 3.63, "Voronoi_volume_A3": 14.2}, "nearest_atom_to_that_site_now_A": 2.61, "P_to_that_A": 2.79, "over_the_lowest_form_eV": {"r²SCAN": 1.26}}, {"form": "D", "P": {"height_A": -1.0, "neighbours_A": {"Ru": [2.37, 2.45, 2.49, 2.5, 2.91], "Ti": [2.63, 2.71, 2.78]}, "next_atom_beyond_those_A": 3.24, "Voronoi_volume_A3": 15.9, "from_the_nearest_Ru_site_A": 0.77, "Bader_charge_e": -0.7}, "emptiest_Ru_site_before_it_was_emptied": {"height_A": -1.08, "neighbours_A": {"Ru": [2.64, 2.65, 2.68, 2.68, 2.7, 2.7, 2.72, 2.74, 2.8], "Ti": [2.68, 2.7, 3.03]}, "next_atom_beyond_those_A": 3.63, "Voronoi_volume_A3": 14.2}, "nearest_atom_to_that_site_now_A": 1.92, "P_to_that_A": 1.92, "over_the_lowest_form_eV": {"r²SCAN": 1.36}}, {"form": "E", "P": {"height_A": -1.13, "neighbours_A": {"Ru": [2.54, 2.59, 2.62, 2.65, 2.71, 2.74, 2.81, 2.97], "Ti": [2.68, 2.73, 2.97]}, "next_atom_beyond_those_A": 3.66, "Voronoi_volume_A3": 15.2, "from_the_nearest_Ru_site_A": 0.11, "Bader_charge_e": -0.81}, "emptiest_Ru_site_before_it_was_emptied": {"height_A": -1.08, "neighbours_A": {"Ru": [2.64, 2.65, 2.68, 2.68, 2.7, 2.7, 2.72, 2.74, 2.8], "Ti": [2.68, 2.7, 3.03]}, "next_atom_beyond_those_A": 3.63, "Voronoi_volume_A3": 14.2}, "nearest_atom_to_that_site_now_A": 2.62, "P_to_that_A": 2.67, "over_the_lowest_form_eV": {"r²SCAN": 1.44}}], "lowest_form_over_the_lowest_state_of_P_here_eV": {"r²SCAN": 1.36, "PBEsol": 1.5, "RPBE": 1.29}, "main_hops": [{"hop": 1, "between_forms": ["E", "C"], "atoms_that_move_A": [["P", 2.76]], "P_at_the_top": {"height_A": -1.14, "neighbours_A": {"Ru": [2.26, 2.31, 2.48], "Ti": [2.51]}, "next_atom_beyond_those_A": 2.8, "Voronoi_volume_A3": 17.3, "Bader_charge_e": -0.52}, "top_over_its_two_ends_eV": {"r²SCAN": [0.34, 0.52]}, "top_over_the_lowest_form_eV": {"r²SCAN": 1.78}}, {"hop": 2, "between_forms": ["one that isn't listed", "one that isn't listed"], "atoms_that_move_A": [["Ru", 2.52]], "Ru_at_the_top": {"neighbours_A": {"Ti": [2.43, 2.61], "Ru": [2.48, 2.52, 2.54]}, "next_atom_beyond_those_A": 2.94, "Voronoi_volume_A3": 16.9, "Bader_charge_e": -0.62}, "top_over_the_lowest_form_eV": {"r²SCAN": 2.14}}, {"hop": 3, "between_forms": ["one that isn't listed", "one that isn't listed"], "atoms_that_move_A": [["Ru", 2.81]], "Ru_at_the_top": {"height_A": -0.97, "neighbours_A": {"P": [2.34], "Ti": [2.4, 2.73], "Ru": [2.59, 2.66, 2.87, 2.9]}, "next_atom_beyond_those_A": 3.1, "Voronoi_volume_A3": 17.3, "Bader_charge_e": -0.62}, "top_over_the_lowest_form_eV": {"r²SCAN": 2.16}}, {"hop": 4, "between_forms": ["E", "one that isn't listed"], "atoms_that_move_A": [["Ru", 2.64]], "Ru_at_the_top": {"neighbours_A": {"P": [2.29], "Ti": [2.59, 2.63, 2.8], "Ru": [2.61, 2.78, 2.82, 2.97]}, "next_atom_beyond_those_A": 3.17, "Voronoi_volume_A3": 17.3, "Bader_charge_e": -0.61}, "top_over_the_lowest_form_eV": {"r²SCAN": 2.21}}, {"hop": 5, "between_forms": ["D", "B"], "atoms_that_move_A": [["Ru", 2.82]], "Ru_at_the_top": {"neighbours_A": {"Ti": [2.34], "P": [2.42], "Ru": [2.48, 2.57]}, "next_atom_beyond_those_A": 2.86, "Voronoi_volume_A3": 16.8, "Bader_charge_e": -0.55}, "top_over_its_two_ends_eV": {"r²SCAN": [0.87, 1.51]}, "top_over_the_lowest_form_eV": {"r²SCAN": 2.23}}], "lowest_route_along_[2-1-10]": {"hops_in_a_repeat": 19, "repeat_A": {"[2-1-10]": 5.41, "[01-10]": 9.37}, "highest_hop": 5, "migration_barrier_eV": {"r²SCAN": 2.23, "PBEsol": 2.37, "RPBE": 2.08}}, "lowest_route_along_[01-10]": {"hops_in_a_repeat": 19, "repeat_A": {"[2-1-10]": 5.41, "[01-10]": 9.37}, "highest_hop": 5, "migration_barrier_eV": {"r²SCAN": 2.23, "PBEsol": 2.37, "RPBE": 2.08}}}, {"defect": "P as an interstitial, or on a site beside an interstitial Ru atom", "searched": {"PET-MAD": {"starts": 242, "forms": 73, "paths": 424}, "r²SCAN": {"forms": 11, "paths": 9, "further_tops_looked_at": 12}}, "forms": [{"form": "A", "P": {"height_A": -0.31, "neighbours_A": {"Ru": [2.07, 2.13, 2.14], "Ti": [2.27, 2.4, 2.44]}, "next_atom_beyond_those_A": 2.93, "Voronoi_volume_A3": 10.9, "from_the_nearest_Ru_site_A": 1.56, "Bader_charge_e": -0.55}, "over_the_lowest_form_eV": {"r²SCAN": 0.0}}, {"form": "B", "P": {"height_A": -1.63, "neighbours_A": {"Ru": [2.11, 2.2, 2.22, 2.24, 2.25]}, "next_atom_beyond_those_A": 2.71, "Voronoi_volume_A3": 11.2, "from_the_nearest_Ru_site_A": 1.2, "Bader_charge_e": -0.08}, "host_atoms_well_off_their_sites": 1, "over_the_lowest_form_eV": {"r²SCAN": 0.08}}, {"form": "C", "P": {"height_A": -1.78, "neighbours_A": {"Ru": [2.12, 2.14, 2.15, 2.21, 2.34, 2.45, 2.6]}, "next_atom_beyond_those_A": 3.02, "Voronoi_volume_A3": 10.6, "from_the_nearest_Ru_site_A": 1.46, "Bader_charge_e": -0.04}, "over_the_lowest_form_eV": {"r²SCAN": 0.52}}], "lowest_form_over_the_lowest_state_of_P_here_eV": {"r²SCAN": 2.24, "PBEsol": 2.33, "RPBE": 1.98}, "main_hops": [{"hop": 1, "between_forms": ["C", "A"], "atoms_that_move_A": [["P", 2.26]], "P_at_the_top": {"height_A": -1.45, "neighbours_A": {"Ru": [2.07, 2.13, 2.18, 2.34, 2.52, 2.59]}, "next_atom_beyond_those_A": 3.0, "Voronoi_volume_A3": 11.8, "Bader_charge_e": -0.04}, "top_over_its_two_ends_eV": {"r²SCAN": [0.93, 1.45]}, "top_over_the_lowest_form_eV": {"r²SCAN": 1.45}}], "lowest_route_along_[2-1-10]": {"hops_in_a_repeat": 11, "repeat_A": {"[2-1-10]": 5.41, "[01-10]": 9.37}, "highest_hop": 1, "migration_barrier_eV": {"r²SCAN": 1.45, "PBEsol": 1.53, "RPBE": 1.38}}, "lowest_route_along_[01-10]": {"hops_in_a_repeat": 11, "repeat_A": {"[2-1-10]": 5.41, "[01-10]": 9.37}, "highest_hop": 1, "migration_barrier_eV": {"r²SCAN": 1.45, "PBEsol": 1.53, "RPBE": 1.38}}}], "result": {"in the perfect crystal": {"carried_in_r²SCAN_by": "P in place of Ru, with one Ru vacancy", "activation_energy_eV": {"r²SCAN": 3.62, "PBEsol": 3.96, "RPBE": 3.35}}, "along [2-1-10]": {"carried_in_r²SCAN_by": "P in place of Ru, with one Ru vacancy", "activation_energy_eV": {"r²SCAN": 3.59, "PBEsol": 3.85, "RPBE": 3.36}}, "along [01-10]": {"carried_in_r²SCAN_by": "P in place of Ru, with one Ru vacancy", "activation_energy_eV": {"r²SCAN": 3.59, "PBEsol": 3.85, "RPBE": 3.36}}, "segregation_energy_eV_negative_if_bound": {"r²SCAN": -1.39, "PBEsol": -1.34, "RPBE": -1.3}, "easiest_top_over_the_lowest_state_in_the_perfect_crystal_eV": {"r²SCAN": 2.2, "PBEsol": 2.52, "RPBE": 2.05}, "easiest_direction_less_the_perfect_crystal_eV": {"r²SCAN": -0.03, "PBEsol": -0.11, "RPBE": 0.0}, "agreement": "In PBEsol the activation energy is lower along the interface. In r²SCAN and RPBE the difference is within 0.05 eV of zero. They span 0.11 eV, or 100% of the largest.", "with_the_segregation_energy_counted": {"about": "That difference plus the segregation energy is the change in the activation energy of the flux of P, while it's dilute and in equilibrium with the perfect crystal. A strongly bound one soon fills its sites, and then gains less.", "easiest_direction_less_the_perfect_crystal_eV": {"r²SCAN": -1.42, "PBEsol": -1.45, "RPBE": -1.3}, "agreement": "The methods agree on the sign. In r²SCAN, PBEsol and RPBE that flux has a lower activation energy along the interface. They span 0.15 eV, or 10% of the largest."}, "log10_rates": {"about": "The common logarithm of (kT/h) exp(−E/kT), per second, with that activation energy as E. The prefactor is assumed, and entropies and correlation are left out, so it may be off by a few powers of ten.", "at_100_C": {"easiest direction": {"r²SCAN": -35.6, "PBEsol": -39.1, "RPBE": -32.5, "spread": 6.6}, "perfect crystal": {"r²SCAN": -36.0, "PBEsol": -40.6, "RPBE": -32.4, "spread": 8.2}}, "at_400_C": {"easiest direction": {"r²SCAN": -13.7, "PBEsol": -15.7, "RPBE": -12.0, "spread": 3.7}, "perfect crystal": {"r²SCAN": -14.0, "PBEsol": -16.5, "RPBE": -11.9, "spread": 4.6}}}}, "structures": {"of": "P in place of Ru, with one Ru vacancy, at the interface, relaxed in r²SCAN", "cell_A": [[10.8172, 0.0, 0.0], [-5.4086, 9.368, 0.0], [5.4086, -3.1227, 22.3658]], "interface_at_z_A": 11.18, "symbols": "N N N N N N N N N N N N N Ti Ti Ti Ti Ti Ti Ti Ti Ti Ti Ti Ti Ti Ru Ru Ru Ru Ru Ru Ru Ru Ru Ru Ru Ru Ru Ru Ru Ru Ti Ti Ti Ti Ti Ti Ti Ti Ti Ti Ti Ti Ti N N N N N N N N N N N N N Ti Ti Ti Ti Ti Ti Ti Ti Ti Ti Ti Ti Ti N N N N N N N N N N N N N Ti Ti Ti Ti Ti Ti Ti Ti Ti Ti Ti Ti Ti Ru Ru Ru Ru Ru Ru Ru Ru Ru Ru Ru Ru Ru Ru Ru Ru Ru Ru Ru Ru Ru Ru Ru Ru Ru Ru Ru Ru Ru Ru Ru Ru Ru Ru Ru Ru Ru Ru Ru Ru Ru Ru Ru Ru Ru Ru Ru Ru Ru Ru Ru Ru Ru Ru Ru Ru Ru Ru Ru Ru Ru Ru Ru Ru Ru Ru Ru Ru Ru Ru Ru Ru Ru Ru Ru Ru Ru Ru P", "lowest_form_A": [[9.99, 3.34, 18.35], [12.06, 1.21, 18.32], [2.09, 4.08, 18.36], [14.12, -0.96, 18.36], [4.12, 1.94, 18.35], [5.0, 4.84, 18.37], [0.02, 6.22, 18.4], [6.19, -0.24, 18.4], [7.04, 2.65, 18.37], [7.91, 5.51, 18.37], [8.33, -2.35, 18.4], [9.15, 0.51, 18.36], [11.24, -1.65, 18.35], [8.7, 2.21, 19.55], [10.82, 0.04, 19.5], [11.66, 2.86, 19.5], [12.87, -2.19, 19.55], [2.87, 0.72, 19.5], [3.78, 3.61, 19.55], [9.57, 5.0, 19.54], [4.91, -1.5, 19.53], [5.77, 1.47, 19.54], [6.65, 4.33, 19.54], [1.76, 5.74, 19.53], [7.88, -0.61, 19.53], [4.61, 6.52, 19.54], [1.18, 5.91, 21.86], [5.34, -1.08, 21.86], [3.97, 1.2, 21.75], [2.53, 3.52, 21.76], [3.86, 5.81, 21.76], [8.02, -1.2, 21.86], [6.76, 1.18, 21.76], [5.32, 3.51, 21.74], [6.6, 5.89, 21.74], [10.68, -1.15, 21.75], [9.41, 1.17, 21.76], [8.02, 3.59, 21.74], [9.32, 6.0, 21.76], [13.42, -1.06, 21.76], [12.06, 1.21, 21.77], [10.7, 3.58, 21.75], [7.53, 7.22, 12.29], [9.53, 5.05, 12.26], [5.03, -1.44, 12.33], [0.8, 2.94, 12.11], [1.66, 5.79, 12.32], [7.91, -0.74, 12.34], [3.0, 0.77, 12.31], [3.77, 3.67, 12.29], [4.61, 6.47, 12.29], [10.83, -0.04, 12.16], [5.86, 1.48, 12.3], [6.66, 4.34, 12.31], [8.69, 2.17, 12.3], [-1.63, 6.73, 13.48], [0.41, 4.55, 13.42], [1.25, 7.45, 13.51], [2.49, 2.44, 13.4], [3.33, 5.32, 13.48], [9.59, -1.19, 13.45], [4.61, 0.25, 13.49], [5.4, 3.15, 13.47], [6.28, 6.02, 13.47], [12.51, -0.46, 13.42], [7.48, 0.95, 13.5], [8.31, 3.84, 13.47], [10.41, 1.68, 13.36], [7.93, 5.53, 14.68], [10.0, 3.36, 14.63], [0.01, 6.24, 14.67], [12.06, 1.22, 14.59], [2.08, 4.08, 14.64], [2.92, 6.98, 14.69], [3.34, -0.95, 14.67], [4.17, 1.94, 14.67], [4.99, 4.84, 14.68], [11.24, -1.65, 14.64], [6.24, -0.24, 14.69], [7.06, 2.64, 14.69], [9.17, 0.49, 14.64], [9.58, 5.04, 15.91], [11.65, 2.89, 15.88], [1.67, 5.77, 15.92], [2.9, 0.73, 15.89], [3.74, 3.62, 15.9], [4.59, 6.51, 15.92], [4.99, -1.44, 15.93], [5.81, 1.45, 15.92], [6.66, 4.34, 15.92], [12.9, -2.15, 15.91], [7.91, -0.71, 15.93], [8.74, 2.17, 15.9], [10.82, 0.02, 15.88], [8.32, 3.83, 17.15], [10.4, 1.68, 17.14], [0.42, 4.57, 17.16], [12.49, -0.47, 17.14], [2.48, 2.42, 17.14], [3.33, 5.3, 17.16], [9.15, 6.72, 17.16], [4.57, 0.25, 17.17], [5.39, 3.14, 17.16], [6.25, 6.02, 17.16], [6.65, -1.91, 17.2], [7.48, 0.97, 17.16], [9.57, -1.19, 17.16], [10.67, 0.44, 1.6], [9.35, 2.78, 1.55], [8.0, 5.1, 1.53], [6.63, 7.45, 1.56], [2.58, 0.4, 1.59], [1.26, 2.78, 1.6], [-0.09, 5.11, 1.53], [-1.47, 7.43, 1.54], [5.27, 0.41, 1.54], [3.94, 2.76, 1.55], [2.6, 5.13, 1.54], [1.23, 7.45, 1.51], [7.97, 0.43, 1.54], [6.63, 2.76, 1.53], [5.29, 5.12, 1.53], [3.93, 7.48, 1.54], [9.31, -0.36, 3.66], [7.97, 1.99, 3.66], [6.63, 4.33, 3.66], [5.27, 6.67, 3.66], [1.22, -0.36, 3.68], [-0.13, 2.0, 3.68], [-1.48, 4.34, 3.67], [-2.83, 6.66, 3.66], [3.94, -0.37, 3.66], [2.59, 1.98, 3.68], [1.24, 4.35, 3.66], [-0.12, 6.67, 3.65], [6.63, -0.36, 3.66], [5.28, 1.98, 3.66], [3.93, 4.33, 3.67], [2.58, 6.68, 3.66], [7.98, 0.44, 5.83], [6.63, 2.76, 5.84], [5.27, 5.1, 5.84], [3.92, 7.45, 5.82], [10.67, 0.43, 5.8], [9.32, 2.78, 5.8], [7.98, 5.11, 5.84], [6.61, 7.43, 5.81], [2.57, 0.43, 5.81], [1.23, 2.78, 5.8], [-0.14, 5.12, 5.83], [-1.5, 7.45, 5.83], [5.27, 0.42, 5.84], [3.93, 2.75, 5.83], [2.57, 5.11, 5.84], [1.21, 7.45, 5.83], [9.34, -0.36, 7.95], [8.0, 1.99, 7.96], [6.62, 4.32, 7.97], [5.24, 6.63, 7.95], [12.0, -0.38, 7.87], [10.7, 2.03, 7.87], [9.32, 4.34, 7.97], [7.94, 6.68, 7.94], [3.89, -0.34, 7.94], [2.53, 2.0, 7.93], [1.21, 4.29, 7.94], [-0.17, 6.7, 7.95], [6.64, -0.35, 7.95], [5.29, 1.98, 7.95], [3.9, 4.28, 7.96], [2.55, 6.66, 7.93], [8.02, 0.43, 10.13], [6.68, 2.75, 10.11], [5.23, 5.03, 10.11], [3.82, 7.37, 10.1], [9.48, 2.82, 10.11], [7.93, 5.17, 10.1], [6.51, 7.41, 10.08], [2.35, 0.44, 10.04], [-0.1, 5.18, 10.06], [-1.56, 7.5, 10.09], [5.29, 0.36, 10.07], [3.91, 2.64, 10.09], [2.55, 5.07, 10.08], [1.2, 7.46, 10.06], [10.68, 0.65, 9.77]], "top_of_the_easiest_route_A": [[9.99, 3.34, 18.35], [12.06, 1.21, 18.32], [2.09, 4.08, 18.36], [14.12, -0.96, 18.36], [4.12, 1.94, 18.35], [5.0, 4.84, 18.37], [0.02, 6.22, 18.4], [6.19, -0.24, 18.4], [7.04, 2.65, 18.37], [7.91, 5.51, 18.37], [8.33, -2.35, 18.4], [9.15, 0.51, 18.36], [11.24, -1.65, 18.35], [8.7, 2.21, 19.55], [10.82, 0.04, 19.5], [11.66, 2.86, 19.5], [12.87, -2.19, 19.55], [2.87, 0.72, 19.5], [3.78, 3.61, 19.55], [9.57, 5.0, 19.54], [4.91, -1.5, 19.53], [5.77, 1.47, 19.54], [6.65, 4.33, 19.54], [1.76, 5.74, 19.53], [7.88, -0.61, 19.53], [4.61, 6.52, 19.54], [1.18, 5.91, 21.86], [5.34, -1.08, 21.86], [3.97, 1.2, 21.75], [2.53, 3.52, 21.76], [3.86, 5.81, 21.76], [8.02, -1.2, 21.86], [6.76, 1.18, 21.76], [5.32, 3.51, 21.74], [6.6, 5.89, 21.74], [10.68, -1.15, 21.75], [9.41, 1.17, 21.76], [8.02, 3.59, 21.74], [9.32, 6.0, 21.76], [13.42, -1.06, 21.76], [12.06, 1.21, 21.77], [10.7, 3.58, 21.75], [7.54, 7.27, 12.28], [9.54, 5.12, 12.3], [5.03, -1.38, 12.35], [0.83, 2.99, 12.33], [1.68, 5.84, 12.32], [7.94, -0.72, 12.23], [3.01, 0.84, 12.3], [3.78, 3.69, 12.29], [4.62, 6.51, 12.3], [10.89, 0.0, 12.23], [5.87, 1.54, 12.21], [6.68, 4.38, 12.27], [8.78, 2.19, 12.34], [-1.62, 6.78, 13.5], [0.43, 4.64, 13.49], [1.28, 7.51, 13.48], [2.51, 2.49, 13.45], [3.35, 5.36, 13.48], [9.62, -1.15, 13.44], [4.63, 0.31, 13.48], [5.43, 3.18, 13.44], [6.3, 6.05, 13.46], [12.55, -0.42, 13.45], [7.52, 0.99, 13.41], [8.34, 3.87, 13.48], [10.46, 1.7, 13.46], [7.94, 5.56, 14.68], [10.01, 3.41, 14.68], [0.03, 6.29, 14.68], [12.1, 1.24, 14.64], [2.1, 4.14, 14.68], [2.94, 7.03, 14.67], [3.36, -0.92, 14.67], [4.19, 1.97, 14.66], [5.02, 4.85, 14.67], [11.27, -1.64, 14.66], [6.27, -0.18, 14.65], [7.08, 2.67, 14.66], [9.19, 0.52, 14.65], [9.59, 5.07, 15.92], [11.66, 2.91, 15.9], [1.68, 5.81, 15.93], [2.93, 0.76, 15.9], [3.76, 3.64, 15.91], [4.6, 6.52, 15.91], [5.01, -1.41, 15.93], [5.83, 1.48, 15.91], [6.67, 4.35, 15.91], [12.92, -2.13, 15.91], [7.92, -0.68, 15.92], [8.74, 2.18, 15.9], [10.83, 0.03, 15.9], [8.32, 3.84, 17.15], [10.4, 1.69, 17.15], [0.42, 4.58, 17.17], [12.49, -0.46, 17.15], [2.49, 2.43, 17.16], [3.34, 5.32, 17.16], [9.16, 6.73, 17.16], [4.58, 0.26, 17.16], [5.4, 3.15, 17.15], [6.26, 6.04, 17.16], [6.66, -1.9, 17.19], [7.48, 0.98, 17.15], [9.57, -1.18, 17.16], [10.66, 0.42, 1.59], [9.34, 2.75, 1.56], [7.99, 5.08, 1.52], [6.62, 7.43, 1.55], [2.57, 0.38, 1.59], [1.25, 2.76, 1.59], [-0.11, 5.08, 1.54], [-1.48, 7.4, 1.54], [5.25, 0.38, 1.53], [3.93, 2.74, 1.55], [2.59, 5.1, 1.54], [1.22, 7.43, 1.51], [7.95, 0.41, 1.54], [6.62, 2.74, 1.53], [5.28, 5.1, 1.52], [3.91, 7.45, 1.54], [9.29, -0.4, 3.65], [7.95, 1.94, 3.65], [6.6, 4.29, 3.66], [5.25, 6.62, 3.66], [1.19, -0.41, 3.67], [-0.16, 1.96, 3.68], [-1.51, 4.3, 3.66], [-2.86, 6.62, 3.65], [3.91, -0.42, 3.66], [2.56, 1.94, 3.68], [1.21, 4.3, 3.67], [-0.15, 6.62, 3.65], [6.59, -0.41, 3.65], [5.26, 1.94, 3.65], [3.91, 4.28, 3.67], [2.55, 6.63, 3.66], [7.92, 0.34, 5.78], [6.58, 2.71, 5.81], [5.24, 5.04, 5.84], [3.87, 7.37, 5.79], [10.63, 0.37, 5.8], [9.29, 2.72, 5.8], [7.93, 5.05, 5.84], [6.57, 7.39, 5.82], [2.53, 0.35, 5.8], [1.18, 2.7, 5.8], [-0.19, 5.03, 5.83], [-1.53, 7.38, 5.82], [5.23, 0.36, 5.83], [3.91, 2.69, 5.84], [2.53, 5.03, 5.84], [1.18, 7.37, 5.81], [9.26, -0.45, 7.88], [7.93, 1.91, 7.83], [6.57, 4.24, 7.98], [5.19, 6.6, 7.93], [11.91, -0.42, 7.9], [10.59, 1.91, 7.9], [9.22, 4.22, 8.0], [7.89, 6.63, 7.92], [3.87, -0.44, 7.92], [2.52, 1.87, 7.89], [1.15, 4.2, 7.94], [-0.2, 6.57, 7.92], [6.56, -0.45, 7.94], [5.26, 1.92, 7.95], [3.87, 4.22, 7.96], [2.5, 6.55, 7.95], [5.15, 5.06, 10.11], [3.76, 7.36, 10.1], [9.91, 0.72, 10.16], [7.96, 2.82, 10.24], [7.82, 5.29, 10.12], [6.39, 7.48, 10.08], [2.47, 0.25, 10.0], [1.2, 2.56, 10.01], [-0.19, 5.0, 10.09], [-1.5, 7.36, 10.06], [5.21, 0.25, 10.17], [3.84, 2.58, 10.08], [2.46, 4.9, 10.1], [1.09, 7.24, 10.07], [7.6, 0.46, 9.87]]}, "run_times": ["search for forms and paths on the learned potential PET-MAD, 27 runs (95 to 188 atoms): 2 to 4,076 s each on 8 vCPUs (AMD EPYC, Intel Xeon).", "search for forms and paths on the learned potential PET-MAD, 2 runs (186 to 188 atoms): 5,285 to 8,622 s each on 16 vCPUs (AMD EPYC).", "r²SCAN relaxations of forms, paths and saddles in the DFT code, 66 runs (186 to 188 atoms): 263 to 4,746 s each on 16 vCPUs (AMD EPYC, AMD EPYC 9755, Intel Xeon, Intel Xeon 6975P-C, Intel Xeon Platinum 8488C).", "r²SCAN single point, with a search for lower electronic states, in the DFT code, 15 runs (186 to 188 atoms): 74 to 87 s each on one H100.", "PBEsol stresses of the perfect crystal, for its lattice, in the DFT code (2 atoms): 13 s on 16 vCPUs (AMD EPYC).", "PBEsol single point, with a search for lower electronic states, in the DFT code, 6 runs (186 to 188 atoms): 41 to 55 s each on one H100.", "RPBE stresses of the perfect crystal, for its lattice, in the DFT code (2 atoms): 13 s on 16 vCPUs (AMD EPYC).", "RPBE single point, with a search for lower electronic states, in the DFT code, 6 runs (186 to 188 atoms): 42 to 49 s each on one H100.", "r²SCAN single point, with a search for lower electronic states, in the DFT code (187 atoms): 119 s on one H200.", "PBEsol single point, with a search for lower electronic states, in the DFT code (187 atoms): 71 s on one H200.", "RPBE single point, with a search for lower electronic states, in the DFT code (187 atoms): 74 s on one H200.", "r²SCAN relaxations of forms, paths and saddles in the DFT code, 13 runs (95 to 97 atoms): 150 to 1,717 s each on 8 vCPUs (AMD EPYC, Intel Xeon).", "r²SCAN single point, with a search for lower electronic states, in the DFT code, 9 runs (95 to 97 atoms): 584 to 1,173 s each on 8 vCPUs (AMD EPYC, AMD EPYC 9755, Intel Xeon).", "PBEsol single point, with a search for lower electronic states, in the DFT code, 6 runs (95 to 97 atoms): 355 to 743 s each on 8 vCPUs (AMD EPYC, AMD EPYC 9755, Intel Xeon).", "RPBE single point, with a search for lower electronic states, in the DFT code, 6 runs (95 to 97 atoms): 338 to 1,301 s each on 8 vCPUs (AMD EPYC, AMD EPYC 9755, Intel Xeon)."]}